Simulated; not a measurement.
{"formula": "Cs2Ag2Cd", "space_group": "R-3m", "property": "Bader charges", "method": {"name": "r²SCAN+rVV10, with Bader's analysis of the density", "program": "our DFT code", "known_error": "In our tests on over 100 crystals, our DFT code's and VASP's mean charges of an element differed by 0.01 e in the median, and by about 0.3 e at most, in perchlorates, where our DFT code's match a calculation with all the electrons."}, "notes": ["A Bader charge is not an oxidation state: in a salt it's usually smaller, and in an alloy it also counts how the atoms share the space.", "Our own script averages the atoms' charges, and gives any maximum of the density on a bond between two like atoms of a non-metal or metalloid to those atoms."], "caution": "Some of these results are doubtful; see the notes after them.", "structure": {"cell": {"a": 4.863, "c": 33.589}, "sites": [["Cs", "6c", 0, 0, 0.4248], ["Ag", "6c", 0, 0, 0.3231], ["Cd", "3a", 0, 0, 0]], "relaxed_in": "r²SCAN+rVV10", "starting_structure": "a guess, made by putting other elements into another crystal's structure, and relaxing or resizing it with learned potentials"}, "values": {"mean_charges_e": null}, "ground_state": {"method": "r²SCAN+rVV10", "program": "our DFT code", "energy_above_hull_meV_per_atom": 31, "magnetic_order": "ferromagnetic", "kind_of_order_is_decided_in_this_method": false}, "notes_on_the_results": {"notes": ["A run for this analysis departs from the ground state's: a moment differs by 0.29 μB. So one of the two isn't converged, or they are in different states. For that reason its figures, which follow, don't count as the crystal's values.", "Bader charges, in e, as each element's mean: Cs +0.50, Ag −0.43 and Cd +0.01.", "The density has maxima away from the nuclei, whose 0.13 electrons per formula unit belong to no atom.", "The atoms' regions have mean volumes, in Å³, of: Cs 65.0, Ag 28.5 and Cd 29.0. They leave out 6% of the cell, where the density is under 0.001 electrons per bohr³ or belongs to no atom.", "The remaining notes are on the crystal's structure and ground state.", "The magnetic order is undecided, since no order with opposed spins was tried. DFT often gives a metal weak moments that the real one lacks, so this one's may not be real."]}, "run_times": {"this_property": ["Our DFT code, r²SCAN+rVV10 single point with Bader charges (5 atoms, 400 k-points, spin-polarised): 80 s on 4 vCPUs (Intel Xeon)."]}}